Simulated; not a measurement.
{"series": "Adsorption of butanal on Si(100)", "what_changes": "how the surface is ended", "about": "These values are gathered from the members' own records, and the series may have further members that aren't given here. A pair of members is compared in the methods that have both. The methods disagree on it if two put it in opposite orders, each by more than any stated margin, and it's otherwise too close to tell if one is within that margin. Signs are counted likewise. A percentage is null where the mean size is within the margin. Agreement between methods doesn't show that they're right.", "quantities": [{"quantity": "adsorption energy, in eV", "methods_and_checks": ["Plane-wave PAW DFT, with one adsorbate in a periodic slab's cell. A learned potential proposed the poses, r²SCAN+rVV10 relaxed the best, and the other functionals took its lowest structure, which they relaxed again on metals and left as it was elsewhere, so another form may be lower in them. Each value is for the lowest structure found in which the adsorbate stays whole, counted from the clean slab and the free adsorbate, and is negative for binding. A member that reacted in every start, or in effect in its lowest structure, is missing. Reactions weren't searched for and no barrier was calculated, so a member with no remark on a lower product may be only metastable too. Members can also differ in their cell, as each one's coverage shows, and unlike surfaces in their slab's thickness and in how fully they're ended."], "members": [{"member": "Si(100)-(2×1), with one Cl on each dimer atom", "note": "0.8 per nm²; no bond to the surface; the search also met a lower product of a reaction, at -1.19 eV in r²SCAN+rVV10; its class is unchecked against measurements", "r²SCAN+rVV10": -0.31, "rev-vdW-DF2": -0.28, "RPBE-D3": -0.28, "HSE06-D3": -0.31, "ωB97M-V": -0.34}, {"member": "Si(100)-(2×1), with one H on each dimer atom", "note": "0.8 per nm²; no bond to the surface; the search also met a lower product of a reaction, at -1.90 eV in r²SCAN+rVV10; its class is unchecked against measurements", "r²SCAN+rVV10": -0.35, "rev-vdW-DF2": -0.34, "RPBE-D3": -0.29, "HSE06-D3": -0.4, "ωB97M-V": -0.44}, {"member": "Si(100)-(2×1), with one OH and one H on each dimer, and every OH on the same side of the row", "note": "0.8 per nm²; hydrogen-bonded; counted from a metastable form of the clean slab; the search also met a lower product of a reaction, at -1.87 eV in r²SCAN+rVV10; its class is unchecked against measurements", "r²SCAN+rVV10": -0.67, "rev-vdW-DF2": -0.64, "RPBE-D3": -0.57, "HSE06-D3": -0.66, "ωB97M-V": -0.68}], "agreement": {"margin": 0.05, "all methods": {"on_each_member's_sign": {"agree": 3, "disagree": 0}, "on_each_pair's_order": {"agree": 2, "disagree": 0, "too_close_to_tell": 1}}, "rev-vdW-DF2 against r²SCAN+rVV10": {"on_each_member's_sign": {"agree": 3, "disagree": 0}, "on_each_pair's_order": {"agree": 2, "disagree": 0, "too_close_to_tell": 1}, "mean_difference": 0.0233, "mean_absolute_difference_as_percent_of_the_mean_size": 5.3, "mean_absolute_difference_in_changes_between_members_as_percent_of_their_mean_size": 5.6}, "RPBE-D3 against r²SCAN+rVV10": {"on_each_member's_sign": {"agree": 3, "disagree": 0}, "on_each_pair's_order": {"agree": 2, "disagree": 0, "too_close_to_tell": 1}, "mean_difference": 0.0633, "mean_absolute_difference_as_percent_of_the_mean_size": 14.3, "mean_absolute_difference_in_changes_between_members_as_percent_of_their_mean_size": 19.4}, "HSE06-D3 against r²SCAN+rVV10": {"on_each_member's_sign": {"agree": 3, "disagree": 0}, "on_each_pair's_order": {"agree": 2, "disagree": 0, "too_close_to_tell": 1}, "mean_difference": -0.0133, "mean_absolute_difference_as_percent_of_the_mean_size": 4.5, "mean_absolute_difference_in_changes_between_members_as_percent_of_their_mean_size": 16.7}, "ωB97M-V against r²SCAN+rVV10": {"on_each_member's_sign": {"agree": 3, "disagree": 0}, "on_each_pair's_order": {"agree": 2, "disagree": 0, "too_close_to_tell": 1}, "mean_difference": -0.0433, "mean_absolute_difference_as_percent_of_the_mean_size": 9.8, "mean_absolute_difference_in_changes_between_members_as_percent_of_their_mean_size": 22.2}}}]}